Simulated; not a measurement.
{"material": "CuZn", "structure_type": "space group Pm-3m", "space_group": "Pm-3m (221)", "method": "Plane-wave PAW DFT, on a perfect, fully ordered crystal. r²SCAN, PBEsol and RPBE each relaxed it at 0 K within its space group, and searched its primitive cell for a lower electronic or magnetic state. Each keeps its own lattice. The main method is r²SCAN, whose lattice and moments any further method takes, with no such search. Spin–orbit coupling is left out unless it's named. The values are thermal means at 295 K over the interpolated bands' Fermi surface, of both spins. ρλ is the resistivity times the mean free path if every state has the same path, and at equal specularity and reflection a lower one usually means that walls and grain boundaries cost less. Its mean is that of the mean conductivity. The ballistic conductance is per area of the named plane. Sheets are counted in the double-zone scheme where the space group sticks bands together. These values have no lab check of their own.", "conventional_cell_by_method": {"r²SCAN": {"a_A": 2.9185}, "PBEsol": {"a_A": 2.9085}, "RPBE": {"a_A": 3.0014}}, "primitive_cell_in_r²SCAN": {"vectors_A": [[2.9185, 0.0, 0.0], [0.0, 2.9185, 0.0], [0.0, 0.0, 2.9185]], "fractional_sites": [["Cu", 0.0, 0.0, 0.0], ["Zn", 0.5, 0.5, 0.5]]}, "by_method": {"r²SCAN": {"rho_lambda_1e-16_ohm_m2": 7.13, "ballistic_conductance_1e15_S_m2": {"(001)": 1.04, "(110)": 1.03, "(111)": 1.09, "mean over all planes": 1.05}, "area_of_both_spins_per_A2": 42.9, "mean_speed_1e5_m_s": 14.2, "states_per_eV_and_atom": 0.235}, "PBEsol": {"rho_lambda_1e-16_ohm_m2": 7.05, "ballistic_conductance_1e15_S_m2": {"(001)": 1.06, "(110)": 1.04, "(111)": 1.1, "mean over all planes": 1.06}, "area_of_both_spins_per_A2": 43.3, "mean_speed_1e5_m_s": 13.6, "states_per_eV_and_atom": 0.244}, "RPBE": {"rho_lambda_1e-16_ohm_m2": 7.4, "ballistic_conductance_1e15_S_m2": {"(001)": 1.01, "(110)": 0.989, "(111)": 1.05, "mean over all planes": 1.01}, "area_of_both_spins_per_A2": 41.3, "mean_speed_1e5_m_s": 13.5, "states_per_eV_and_atom": 0.259}, "r²SCAN with spin–orbit coupling": {"rho_lambda_1e-16_ohm_m2": 7.12, "ballistic_conductance_1e15_S_m2": {"(001)": 1.05, "(110)": 1.03, "(111)": 1.09, "mean over all planes": 1.05}, "area_of_both_spins_per_A2": 42.9, "mean_speed_1e5_m_s": 14.2, "states_per_eV_and_atom": 0.235}, "LAK": {"rho_lambda_1e-16_ohm_m2": 7.19, "ballistic_conductance_1e15_S_m2": {"(001)": 1.03, "(110)": 1.02, "(111)": 1.08, "mean over all planes": 1.04}, "area_of_both_spins_per_A2": 42.5, "mean_speed_1e5_m_s": 14.1, "states_per_eV_and_atom": 0.234}, "TASK": {"rho_lambda_1e-16_ohm_m2": 7.15, "ballistic_conductance_1e15_S_m2": {"(001)": 1.04, "(110)": 1.03, "(111)": 1.09, "mean over all planes": 1.05}, "area_of_both_spins_per_A2": 42.8, "mean_speed_1e5_m_s": 15.0, "states_per_eV_and_atom": 0.222}, "HSE06": {"rho_lambda_1e-16_ohm_m2": 7.12, "ballistic_conductance_1e15_S_m2": {"(001)": 1.04, "(110)": 1.03, "(111)": 1.09, "mean over all planes": 1.05}, "area_of_both_spins_per_A2": 42.9, "mean_speed_1e5_m_s": 16.6, "states_per_eV_and_atom": 0.202}}, "mean_rho_lambda": {"range_across_methods_as_percent_of_their_mean": 4.8, "over_copper's_in_the_same_functional": {"r²SCAN": 1.09, "PBEsol": 1.08, "RPBE": 1.07, "r²SCAN with spin–orbit coupling": 1.08, "LAK": 1.09, "TASK": 1.09, "HSE06": 1.08}}, "sheets_in_r²SCAN_at_0_K_with_at_least_1_percent_of_the_area": [{"copies": 1, "form": "open", "percent_of_the_area": 85.0, "mean_speed_1e5_m_s": 14.0}, {"copies": 1, "form": "closed, around holes", "percent_of_the_area": 15.0, "mean_speed_1e5_m_s": 14.8}], "percent_of_the_projected_states_within_0.1_eV_of_the_Fermi_level_in_r²SCAN": {"Cu s": 18, "Cu p": 23, "Cu d": 18, "Zn s": 15, "Zn p": 25, "Zn d": 1}, "run_times": ["r²SCAN relaxation of the crystal, with a search for lower electronic states, in the DFT code (2 atoms): 16 s on 32 vCPUs (AMD EPYC).", "PBEsol relaxation of the crystal, with a search for lower electronic states, in the DFT code (2 atoms): 21 s on 32 vCPUs (AMD EPYC).", "RPBE relaxation of the crystal, with a search for lower electronic states, in the DFT code (2 atoms): 24 s on 32 vCPUs (AMD EPYC).", "r²SCAN Fermi surface, in the DFT code (2 atoms): 5 s on 16 vCPUs (AMD EPYC).", "PBEsol Fermi surface, in the DFT code (2 atoms): 5 s on 16 vCPUs (AMD EPYC).", "RPBE Fermi surface, in the DFT code (2 atoms): 5 s on 16 vCPUs (Intel Xeon 6975P-C).", "r²SCAN with spin–orbit coupling Fermi surface, in the DFT code (2 atoms): 18 s on 16 vCPUs (Intel Xeon).", "LAK Fermi surface, in the DFT code (2 atoms): 8 s on 16 vCPUs (Intel Xeon).", "TASK Fermi surface, in the DFT code (2 atoms): 8 s on 16 vCPUs (AMD EPYC).", "HSE06 Fermi surface, in the DFT code (2 atoms): 13 s on 16 vCPUs (Intel Xeon)."]}